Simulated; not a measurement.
{"formula": "Ag2MnSnTe4", "space_group": "Pmn2_1", "property": "effective masses", "method": {"name": "r²SCAN+rVV10 without spin–orbit coupling or phonons, as the bare bands' conductivity masses, averaged over each edge's carriers at 300 K", "program": "The DFT code and BoltzTraP2 26.3.1", "known_error": "We have no test on magnets, whose masses depend strongly on the functional."}, "notes": ["A carrier's mass is the harmonic mean over directions.", "The distance to the next band is the least at one k-point, among the states within 0.1 eV of the edge.", "The masses are averaged over magnetic domains.", "Spin–orbit coupling on its heavy atoms can change the masses markedly.", "The moments are held in their order, which a real crystal may have lost at 300 K. Another order, even of nearly the same energy, can halve or double a heavy mass.", "The remaining notes are on the crystal's structure and ground state.", "Without a U, the gap in r²SCAN+rVV10 of a compound with moments on an open d shell can be several times too narrow.", "With spin–orbit coupling a gap in r²SCAN+rVV10 is usually too narrow, so it needn't be nearer the real one than the gap without.", "r²SCAN+rVV10 can choose the wrong magnetic order, or give one to a crystal that really has none."], "caution": "Some of these results are doubtful; see the notes after them.", "structure": {"cell": {"a": 8.891, "b": 7.829, "c": 7.433}, "sites": [["Ag", "4b", 0.2525, 0.1755, 0], ["Mn", "2a", 0, 0.6579, 0.0173], ["Sn", "2a", 0, 0.3374, 0.5131], ["Te", "2a", 0, 0.3332, 0.1393], ["Te", "2a", 0, 0.665, 0.6508], ["Te", "4b", 0.2535, 0.1602, 0.63]], "relaxed_in": "r²SCAN+rVV10", "starting_structure": "a guess, made by putting other elements into a known structure and scaling its cell"}, "values": {"electron_mass_mₑ": 0.26, "electron_masses_by_direction_mₑ": {"along a": 0.21, "along c": 0.25, "along b": 0.37}, "electron_density_of_states_mass_mₑ": 0.23, "effective_density_of_conduction_states_at_300_K_per_cm3": 2.7e+18, "distance_to_the_next_conduction_band_of_its_spin_eV": 0.15, "hole_mass_mₑ": 0.73, "hole_masses_by_direction_mₑ": {"along a": 0.31, "along c": 1.9, "along b": 2.4}, "hole_density_of_states_mass_mₑ": 1.1, "effective_density_of_valence_states_at_300_K_per_cm3": 3e+19, "distance_to_the_next_valence_band_of_its_spin_eV": 0.07}, "ground_state": {"method": "r²SCAN+rVV10", "program": "dft", "energy_above_hull_meV_per_atom": 42, "magnetic_order": "antiferromagnetic"}, "notes_on_the_results": {"notes": ["The gap of these bands, 0.51 eV, is well under HSE06's, 0.96, so a light band's mass is probably too light.", "The real crystal may be a metal, without these band edges.", "The magnetic cell is twice as large as the crystal's primitive cell. That folds the bands, so the next band can be the same one, brought from another wavevector.", "The remaining notes are on the crystal's structure and ground state.", "The ground state's band edges weren't searched for again with spin–orbit coupling, so its gap with that may be too wide."]}, "run_times": {"this_property": ["r²SCAN+rVV10 single point with band energies, 10 runs (32 atoms, 48 k-points, spin-polarised): from 2.0 min (bands at 20 k-points) to 9.7 min (bands at 160 k-points) on 16 vCPUs (AMD EPYC), summing to 69 min.", "BoltzTraP2, band interpolation and Boltzmann transport (32 atoms, 14 bands, 651 irreducible k-points): 10 s on 4 vCPUs (AMD EPYC).", "Together these used 19 vCPU-hours."]}}